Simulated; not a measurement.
{"material": "P4₂/mnm GeO₂(100) on R-3c Ba₃W₂O₉(11-20)", "family": "junctions of semiconductors and insulators", "design": {"substrate": "Ba3W2O9", "film": "GeO2", "fit": 1}, "method": "One abrupt interface between two stoichiometric slabs in vacuum, at 0 K, with the film strained to the substrate. Indices are on the axes of each space group's standard setting. Each crystal was relaxed beforehand in r²SCAN+rVV10 in VASP. The learned potential PET-MAD ranked its faces and endings, and with D3 chose the arrangement, and but for magnetic metals and some other magnets set the film's thinning and inner displacements and each slab's far face, which DFT holds as they are. r²SCAN+rVV10 in our DFT code (PAW, 480 eV, dipole correction) relaxed up to 6 Å on each side of the interface, and the same atoms of each slab alone, for up to three pairs of endings. The values are those of the pair with the highest work of separation less the cost of its two cuts, which is the potential's less what the bare slabs gain in DFT. Band edges are those of the unstrained bulk crystals in HSE06, plus any spin–orbit shift from r²SCAN in VASP, lined up by the atoms' potentials in each slab's middle, and followed to the interface along any field there.", "check_against_measurements": {"summary": "The valence offsets were compared with published measurements on 103 pairs, whatever face was measured, and the conduction offsets on 40, many of them derived from measured gaps. They were 0.91 and 0.93 eV off (root mean square). Half of the valence offsets were within 0.38 eV, but 19 missed by over 1 eV, and the worst by 3.9 eV. Sorted afterwards, those with a face that is said to be made neutral by a partly filled plane, or with a warning of a field, did no better than predicting no change, and those with a gap of over 6 eV were about 1.2 eV off. The work and the dipole are unchecked. About a fifth of the library was added after this comparison: most of its magnets, ordered alloys and semimetals, every crystal of over 24 atoms, and those with Pr, Nd or a noble gas.", "properties": {"valence offset": {"bar": "missed, with a mean error in a change of 0.92 eV, against a bar of 0.35 and 1.76 for predicting no change", "least_change_taken_as_resolved": "0.95 eV"}, "conduction offset": {"bar": "missed, with a mean error in a change of 0.70 eV, against a bar of 0.35 and 1.42 for predicting no change", "least_change_taken_as_resolved": "0.95 eV"}}}, "warnings": ["Only those faces of Ba₃W₂O₉ that have small cells were tried, so it may have one of lower energy.", "Nothing tests how far the two crystals would react in time, or whether this interface could be grown. Other faces, endings or oxygen contents can give very different values."], "caution": "Some of these results are doubtful; see the notes after them.", "substrate": {"formula": "Ba3W2O9", "space_group": "R-3c", "lattice_lengths_A": [10.1, 10.1, 13.839], "face": "(11-20)", "cells_in_the_ending": 1, "outer_planes_before_relaxing": "Ba₃O₃, O₆ at 0.9 Å, W₄ at 1.7 Å, O₆ at 2.5 Å", "on_the_relaxed_bare_face": "each element's outermost atom lies at a depth of 0.0 Å for O, 0.2 Å for Ba and 1.5 Å for W", "hse06_gap_eV": 4.92, "r2scan_rvv10_gap_without_spin_orbit_coupling_eV": 3.89, "spin_orbit_coupling_included": true, "bare_ionisation_energy_eV": 5.4, "bare_electron_affinity_eV": 0.48}, "film": {"formula": "GeO2", "space_group": "P4_2/mnm", "lattice_lengths_A": [4.4, 4.4, 2.875], "face": "(100)", "cells_in_the_ending": 1, "outer_planes_before_relaxing": "O, Ge at 0.9 Å, O at 1.7 Å, O at 2.2 Å", "on_the_relaxed_bare_face": "each element's outermost atom lies at a depth of 0.0 Å for O and 1.0 Å for Ge", "note": "The lattice lengths are the unstrained crystal's, and the bare levels the strained film's.", "hse06_gap_eV": 3.75, "r2scan_rvv10_gap_without_spin_orbit_coupling_eV": 2.51, "spin_orbit_coupling_included": true, "bare_ionisation_energy_eV": 9.61, "bare_electron_affinity_eV": 5.86}, "fit": "6 cells of GeO₂(100) on 1 of Ba₃W₂O₉(11-20), with [012] along [1-10-1], in 80.7 Å² and 256 atoms; the film is strained by +4.9% and +1.4% in the plane and −2.9% along its normal", "values": {"valence_offset_eV": -2.76, "conduction_offset_eV": -3.94, "work_of_separation_J_per_m2": 0.4, "shortest_distance_across_A": 2.97, "interface_dipole_eV": 1.45, "alignment": "staggered (type II), with the lower conduction edge in GeO₂ and the higher valence edge in Ba₃W₂O₉"}, "standard_errors": {}, "definitions": {"valence_offset_eV": "The film's valence edge less the substrate's.", "conduction_offset_eV": "The film's conduction edge less the substrate's.", "work_of_separation_J_per_m2": "The energy to part the interface into two relaxed slabs, with the film still strained.", "shortest_distance_across_A": "The shortest distance between an atom of the substrate and one of the film.", "interface_dipole_eV": "How far joining raises the film's levels against the substrate's, from where a common vacuum level puts them."}, "search": ["the learned potential PET-MAD, with D3's dispersion, relaxed 32 placings, and has a work of separation of 0.58 J/m² for this one", "Ba₃W₂O₉ ends, before relaxing and in one cell of its face, in Ba₃O₃, O₆ at 0.9 Å, W₄ at 1.7 Å, O₆ at 2.5 Å", "GeO₂ ends, before relaxing and in one cell of its face, in O, Ge at 0.9 Å, O at 1.7 Å, O at 2.2 Å"], "other_endings": [], "bonding": "shortest distance across 2.97 Å (O–O, the film's atom first); contacts within 1.17 times their covalent radii and 0.7 Å of both atoms' shortest: O–Ba 7.4 per nm² at 2.99–3.03 Å", "structure": {"cell_A": [[7.435, 0.0, 0.0], [1.151, 10.854, 0.0], [0.0, 0.0, 51.2]], "symbols": "Ba Ba Ba O O O O O O O O O W W W W O O O O O O O O O Ba Ba Ba Ba Ba Ba O O O O O O O O O W W W W O O O O O O O O O Ba Ba Ba Ba Ba Ba O O O O O O O O O W W W W O O O O O O O O O Ba Ba Ba Ba Ba Ba O O O O O O O O O W W W W O O O O O O O O O Ba Ba Ba O Ge O O Ge O O Ge O O Ge O O Ge O O Ge O O Ge O O Ge O O Ge O O Ge O O Ge O O Ge O O Ge O O Ge O O Ge O O Ge O O Ge O O Ge O O Ge O O Ge O O Ge O O Ge O O Ge O O Ge O O Ge O O Ge O O Ge O O Ge O O Ge O O Ge O O Ge O O Ge O O Ge O O Ge O O Ge O O Ge O O Ge O O Ge O O Ge O O Ge O O Ge O O Ge O O Ge O O Ge O O Ge O O Ge O O Ge O O Ge O", "substrate_atoms": 112, "positions_from_the_learned_potential_A": [[2.15, 2.72, 6.98], [7.84, 9.9, 6.97], [5.05, 6.38, 6.97], [7.26, 4.43, 6.8], [4.46, 1.0, 6.8], [2.72, 8.14, 6.9], [7.63, 7.28, 7.55], [5.26, 9.0, 7.55], [2.52, 5.45, 7.56], [2.93, 10.83, 7.56], [4.83, 3.54, 7.76], [6.9, 1.89, 7.75], [6.76, 3.84, 8.4], [1.82, 6.96, 8.28], [4.97, 1.58, 8.4], [3.63, 9.32, 8.29], [3.74, 7.34, 9.06], [1.71, 8.93, 9.07], [6.16, 5.36, 9.23], [5.58, 0.06, 9.23], [0.94, 3.58, 9.23], [3.36, 1.84, 9.24], [5.87, 2.71, 9.93], [1.37, 6.41, 9.96], [4.08, 9.87, 9.96], [0.67, 0.91, 10.09], [3.62, 4.52, 10.09], [6.44, 8.14, 10.13], [2.72, 8.14, 11.73], [7.32, 4.5, 11.78], [4.41, 0.92, 11.78], [7.84, 9.89, 11.81], [5.04, 6.39, 11.81], [2.15, 2.71, 11.98], [7.08, 1.84, 12.62], [4.65, 3.59, 12.62], [1.87, 0.07, 12.64], [2.42, 5.35, 12.64], [5.44, 8.93, 12.71], [7.44, 7.35, 12.71], [7.35, 9.29, 13.45], [1.24, 1.56, 13.45], [5.53, 6.99, 13.45], [3.06, 3.86, 13.45], [3.15, 1.92, 14.19], [1.15, 3.51, 14.19], [6.71, 10.78, 14.26], [6.17, 5.5, 14.26], [1.5, 9.02, 14.28], [3.94, 7.26, 14.28], [6.44, 8.14, 14.92], [0.75, 0.96, 15.09], [3.54, 4.46, 15.09], [1.27, 6.35, 15.12], [4.18, 9.93, 15.12], [5.86, 2.71, 15.17], [2.15, 2.71, 16.78], [7.89, 9.93, 16.83], [4.99, 6.35, 16.83], [7.26, 4.46, 16.86], [4.47, 0.96, 16.86], [2.72, 8.14, 17.03], [7.66, 7.26, 17.67], [5.22, 9.02, 17.67], [2.45, 5.5, 17.69], [2.99, 10.78, 17.69], [4.86, 3.51, 17.76], [6.87, 1.92, 17.76], [6.77, 3.86, 18.5], [1.81, 6.99, 18.5], [4.96, 1.56, 18.5], [3.63, 9.29, 18.5], [3.72, 7.35, 19.24], [1.72, 8.93, 19.24], [6.14, 5.35, 19.31], [5.59, 0.07, 19.31], [0.93, 3.59, 19.33], [3.36, 1.84, 19.33], [5.86, 2.71, 19.97], [1.33, 6.39, 20.14], [4.12, 9.89, 20.14], [0.69, 0.92, 20.17], [3.6, 4.5, 20.17], [6.44, 8.14, 20.22], [2.73, 8.15, 21.89], [7.34, 4.51, 21.91], [4.4, 0.92, 21.92], [7.78, 9.86, 21.94], [5.07, 6.4, 21.95], [2.13, 2.71, 21.97], [7.06, 1.83, 22.65], [4.64, 3.58, 22.7], [1.85, 0.05, 22.65], [2.41, 5.35, 22.71], [5.42, 8.92, 22.84], [7.44, 7.34, 22.83], [7.33, 9.31, 23.62], [1.22, 1.54, 23.52], [5.54, 6.96, 23.63], [3.02, 3.82, 23.53], [3.13, 1.86, 24.16], [1.09, 3.49, 24.17], [6.63, 10.82, 24.33], [6.24, 5.45, 24.35], [1.54, 8.99, 24.33], [3.91, 7.28, 24.36], [6.44, 8.13, 24.99], [0.7, 0.91, 25.09], [3.5, 4.39, 25.14], [1.37, 6.42, 25.09], [4.15, 9.93, 25.08], [5.9, 2.81, 25.08], [5.12, 1.75, 44.4], [4.27, 3.03, 43.42], [6.09, 2.97, 42.62], [3.45, 1.99, 42.15], [4.04, 0.39, 41.3], [5.24, 4.26, 40.42], [4.96, 1.55, 40.05], [4.33, 3.11, 39.16], [6.0, 2.87, 38.29], [3.42, 1.96, 37.9], [4.04, 0.39, 37.03], [5.24, 4.25, 36.16], [4.95, 1.54, 35.76], [4.33, 3.11, 34.89], [6.0, 2.87, 34.02], [3.42, 1.96, 33.63], [4.04, 0.39, 32.76], [5.25, 4.27, 31.85], [4.95, 1.54, 31.47], [4.33, 3.11, 30.63], [6.02, 2.89, 29.75], [3.52, 2.08, 29.27], [4.01, 0.35, 28.56], [5.46, 4.46, 27.5], [8.56, 10.8, 44.4], [6.56, 1.23, 43.42], [0.94, 1.17, 42.62], [5.73, 0.18, 42.15], [7.48, 9.43, 41.3], [7.53, 2.45, 40.42], [8.39, 10.59, 40.05], [6.62, 1.3, 39.16], [0.85, 1.06, 38.29], [5.71, 0.15, 37.9], [7.48, 9.44, 37.03], [7.52, 2.44, 36.16], [8.39, 10.58, 35.76], [6.62, 1.3, 34.89], [0.85, 1.06, 34.02], [5.71, 0.15, 33.63], [7.48, 9.44, 32.76], [7.54, 2.46, 31.85], [8.4, 10.6, 31.48], [6.63, 1.3, 30.63], [0.87, 1.09, 29.72], [5.81, 0.27, 29.27], [7.41, 9.36, 28.45], [7.67, 2.71, 27.5], [2.83, 3.56, 44.4], [1.99, 4.84, 43.42], [3.8, 4.78, 42.62], [1.16, 3.8, 42.15], [1.75, 2.2, 41.3], [2.96, 6.07, 40.42], [2.67, 3.36, 40.05], [2.04, 4.91, 39.16], [3.71, 4.68, 38.29], [1.14, 3.77, 37.9], [1.76, 2.2, 37.03], [2.95, 6.06, 36.16], [2.66, 3.34, 35.76], [2.04, 4.91, 34.89], [3.71, 4.68, 34.02], [1.14, 3.77, 33.63], [1.76, 2.2, 32.76], [2.96, 6.07, 31.85], [2.67, 3.36, 31.48], [2.05, 4.92, 30.64], [3.74, 4.7, 29.72], [1.24, 3.89, 29.28], [1.69, 2.12, 28.44], [3.1, 6.33, 27.51], [5.69, 7.18, 44.4], [4.85, 8.46, 43.42], [6.66, 8.4, 42.62], [4.02, 7.42, 42.15], [4.61, 5.81, 41.3], [5.82, 9.69, 40.42], [5.53, 6.97, 40.05], [4.91, 8.53, 39.16], [6.57, 8.3, 38.29], [4.0, 7.39, 37.9], [4.62, 5.82, 37.03], [5.81, 9.68, 36.16], [5.52, 6.96, 35.76], [4.91, 8.53, 34.89], [6.57, 8.3, 34.02], [4.0, 7.39, 33.63], [4.62, 5.82, 32.76], [5.82, 9.69, 31.85], [5.54, 6.98, 31.48], [4.91, 8.54, 30.64], [6.6, 8.32, 29.73], [4.1, 7.5, 29.29], [4.55, 5.74, 28.45], [5.95, 9.93, 27.5], [7.98, 5.37, 44.4], [7.14, 6.65, 43.42], [1.51, 6.59, 42.62], [6.31, 5.61, 42.15], [6.9, 4.0, 41.3], [8.11, 7.88, 40.42], [7.82, 5.16, 40.05], [7.19, 6.72, 39.16], [1.42, 6.49, 38.29], [6.28, 5.58, 37.9], [6.9, 4.01, 37.03], [8.1, 7.87, 36.16], [7.81, 5.15, 35.76], [7.19, 6.72, 34.89], [1.42, 6.49, 34.02], [6.28, 5.58, 33.63], [6.9, 4.01, 32.76], [8.11, 7.89, 31.85], [7.82, 5.16, 31.47], [7.19, 6.73, 30.64], [1.45, 6.51, 29.75], [6.38, 5.7, 29.28], [6.88, 3.98, 28.57], [0.88, 8.07, 27.51], [3.41, 8.99, 44.4], [2.56, 10.27, 43.42], [4.37, 10.21, 42.62], [1.73, 9.23, 42.15], [2.33, 7.62, 41.3], [2.38, 0.64, 40.42], [3.24, 8.78, 40.05], [2.62, 10.34, 39.16], [4.29, 10.1, 38.29], [1.71, 9.2, 37.9], [2.33, 7.63, 37.03], [2.37, 0.63, 36.16], [3.24, 8.77, 35.76], [2.62, 10.34, 34.89], [4.29, 10.1, 34.02], [1.71, 9.2, 33.63], [2.33, 7.63, 32.76], [2.38, 0.65, 31.85], [3.24, 8.78, 31.47], [2.62, 10.35, 30.63], [4.31, 10.13, 29.75], [1.81, 9.32, 29.28], [2.31, 7.59, 28.58], [2.59, 0.83, 27.5]], "relaxed_positions_A": [[2.15, 2.72, 6.98], [7.84, 9.9, 6.97], [5.05, 6.38, 6.97], [7.26, 4.43, 6.8], [4.46, 1.0, 6.8], [2.72, 8.14, 6.9], [7.63, 7.28, 7.55], [5.26, 9.0, 7.55], [2.52, 5.45, 7.56], [2.93, 10.83, 7.56], [4.83, 3.54, 7.76], [6.9, 1.89, 7.75], [6.76, 3.84, 8.4], [1.82, 6.96, 8.28], [4.97, 1.58, 8.4], [3.63, 9.32, 8.29], [3.74, 7.34, 9.06], [1.71, 8.93, 9.07], [6.16, 5.36, 9.23], [5.58, 0.06, 9.23], [0.94, 3.58, 9.23], [3.36, 1.84, 9.24], [5.87, 2.71, 9.93], [1.37, 6.41, 9.96], [4.08, 9.87, 9.96], [0.67, 0.91, 10.09], [3.62, 4.52, 10.09], [6.44, 8.14, 10.13], [2.72, 8.14, 11.73], [7.32, 4.5, 11.78], [4.41, 0.92, 11.78], [7.84, 9.89, 11.81], [5.04, 6.39, 11.81], [2.15, 2.71, 11.98], [7.08, 1.84, 12.62], [4.65, 3.59, 12.62], [1.87, 0.07, 12.64], [2.42, 5.35, 12.64], [5.44, 8.93, 12.71], [7.44, 7.35, 12.71], [7.35, 9.29, 13.45], [1.24, 1.56, 13.45], [5.53, 6.99, 13.45], [3.06, 3.86, 13.45], [3.15, 1.92, 14.19], [1.15, 3.51, 14.19], [6.71, 10.78, 14.26], [6.17, 5.5, 14.26], [1.5, 9.02, 14.28], [3.94, 7.26, 14.28], [6.44, 8.14, 14.92], [0.75, 0.96, 15.09], [3.54, 4.46, 15.09], [1.27, 6.35, 15.12], [4.18, 9.93, 15.12], [5.86, 2.71, 15.17], [2.15, 2.71, 16.78], [7.89, 9.93, 16.83], [4.99, 6.35, 16.83], [7.26, 4.46, 16.86], [4.47, 0.96, 16.86], [2.72, 8.14, 17.03], [7.66, 7.26, 17.67], [5.22, 9.02, 17.67], [2.45, 5.5, 17.69], [2.99, 10.78, 17.69], [4.86, 3.51, 17.76], [6.87, 1.92, 17.76], [6.77, 3.86, 18.5], [1.81, 6.99, 18.5], [4.96, 1.56, 18.5], [3.63, 9.29, 18.5], [3.72, 7.35, 19.24], [1.72, 8.93, 19.24], [6.14, 5.35, 19.31], [5.59, 0.07, 19.31], [0.93, 3.59, 19.33], [3.36, 1.84, 19.33], [5.86, 2.71, 19.97], [1.33, 6.39, 20.14], [4.12, 9.89, 20.14], [0.69, 0.92, 20.17], [3.6, 4.5, 20.17], [6.44, 8.14, 20.22], [2.72, 8.15, 21.83], [7.32, 4.53, 21.85], [4.41, 0.89, 21.85], [7.79, 9.86, 21.98], [5.08, 6.41, 21.99], [2.15, 2.72, 22.02], [7.08, 1.84, 22.7], [4.64, 3.58, 22.73], [1.86, 0.06, 22.71], [2.42, 5.36, 22.74], [5.42, 8.93, 22.87], [7.45, 7.34, 22.87], [7.35, 9.32, 23.66], [1.24, 1.55, 23.55], [5.53, 6.96, 23.66], [3.03, 3.84, 23.54], [3.15, 1.87, 24.2], [1.1, 3.51, 24.2], [6.66, 10.83, 24.38], [6.23, 5.45, 24.39], [1.54, 9.01, 24.38], [3.91, 7.27, 24.41], [6.44, 8.14, 25.02], [0.72, 0.94, 25.13], [3.5, 4.39, 25.17], [1.35, 6.4, 25.05], [4.13, 9.91, 25.05], [5.88, 2.76, 25.03], [5.12, 1.76, 44.36], [4.28, 3.04, 43.38], [6.09, 2.98, 42.58], [3.45, 2.0, 42.11], [4.04, 0.4, 41.25], [5.25, 4.27, 40.38], [4.96, 1.56, 40.0], [4.34, 3.12, 39.12], [6.0, 2.88, 38.25], [3.43, 1.97, 37.85], [4.05, 0.4, 36.98], [5.24, 4.26, 36.11], [4.96, 1.55, 35.72], [4.34, 3.12, 34.85], [6.0, 2.88, 33.98], [3.43, 1.97, 33.58], [4.05, 0.4, 32.71], [5.24, 4.27, 31.83], [4.95, 1.55, 31.44], [4.33, 3.12, 30.58], [6.02, 2.91, 29.74], [3.52, 2.08, 29.24], [4.01, 0.35, 28.52], [5.44, 4.43, 27.48], [8.56, 10.81, 44.36], [6.57, 1.24, 43.38], [0.94, 1.18, 42.58], [5.74, 0.19, 42.11], [7.48, 9.44, 41.25], [7.54, 2.46, 40.38], [8.4, 10.6, 40.0], [6.62, 1.31, 39.12], [0.85, 1.07, 38.25], [5.72, 0.16, 37.85], [7.49, 9.45, 36.98], [7.53, 2.45, 36.11], [8.39, 10.59, 35.72], [6.62, 1.31, 34.85], [0.85, 1.07, 33.98], [5.72, 0.16, 33.58], [7.49, 9.45, 32.71], [7.54, 2.46, 31.82], [8.4, 10.6, 31.45], [6.62, 1.3, 30.58], [0.88, 1.1, 29.7], [5.81, 0.27, 29.24], [7.4, 9.35, 28.4], [7.64, 2.68, 27.48], [2.84, 3.57, 44.36], [1.99, 4.85, 43.38], [3.81, 4.79, 42.58], [1.17, 3.81, 42.11], [1.76, 2.21, 41.25], [2.96, 6.08, 40.38], [2.67, 3.37, 40.0], [2.05, 4.92, 39.12], [3.72, 4.69, 38.25], [1.14, 3.78, 37.85], [1.76, 2.21, 36.98], [2.95, 6.07, 36.11], [2.67, 3.35, 35.72], [2.05, 4.92, 34.85], [3.72, 4.69, 33.98], [1.14, 3.78, 33.58], [1.76, 2.21, 32.71], [2.96, 6.07, 31.83], [2.67, 3.37, 31.45], [2.05, 4.92, 30.58], [3.74, 4.72, 29.71], [1.23, 3.89, 29.25], [1.68, 2.12, 28.39], [3.08, 6.3, 27.49], [5.7, 7.19, 44.36], [4.86, 8.47, 43.38], [6.67, 8.41, 42.58], [4.03, 7.43, 42.11], [4.62, 5.82, 41.25], [5.82, 9.7, 40.38], [5.54, 6.98, 40.0], [4.91, 8.54, 39.12], [6.58, 8.3, 38.25], [4.0, 7.4, 37.85], [4.62, 5.83, 36.98], [5.82, 9.69, 36.11], [5.53, 6.97, 35.72], [4.91, 8.54, 34.85], [6.58, 8.3, 33.98], [4.0, 7.4, 33.58], [4.62, 5.83, 32.71], [5.82, 9.69, 31.84], [5.53, 6.98, 31.45], [4.91, 8.54, 30.58], [6.59, 8.33, 29.7], [4.1, 7.51, 29.24], [4.55, 5.73, 28.4], [5.93, 9.91, 27.48], [7.99, 5.38, 44.36], [7.14, 6.66, 43.38], [1.52, 6.6, 42.58], [6.31, 5.62, 42.11], [6.91, 4.01, 41.25], [8.11, 7.89, 40.38], [7.82, 5.17, 40.0], [7.2, 6.73, 39.12], [1.43, 6.5, 38.25], [6.29, 5.59, 37.85], [6.91, 4.02, 36.98], [8.1, 7.88, 36.11], [7.82, 5.16, 35.72], [7.2, 6.73, 34.85], [1.43, 6.5, 33.98], [6.29, 5.59, 33.58], [6.91, 4.02, 32.71], [8.11, 7.89, 31.83], [7.81, 5.17, 31.44], [7.19, 6.74, 30.58], [1.45, 6.53, 29.74], [6.38, 5.71, 29.24], [6.87, 3.98, 28.52], [0.86, 8.05, 27.48], [3.41, 9.0, 44.36], [2.57, 10.28, 43.38], [4.38, 10.22, 42.58], [1.74, 9.23, 42.11], [2.33, 7.63, 41.25], [2.39, 0.65, 40.38], [3.25, 8.79, 40.0], [2.62, 10.35, 39.12], [4.29, 10.11, 38.25], [1.72, 9.21, 37.85], [2.34, 7.64, 36.98], [2.38, 0.64, 36.11], [3.24, 8.78, 35.72], [2.62, 10.35, 34.85], [4.29, 10.11, 33.98], [1.72, 9.21, 33.58], [2.34, 7.64, 32.71], [2.38, 0.65, 31.83], [3.24, 8.79, 31.45], [2.62, 10.36, 30.58], [4.31, 10.14, 29.74], [1.8, 9.33, 29.24], [2.3, 7.6, 28.52], [2.57, 0.81, 27.48]], "largest_force_eV_per_A": 0.164}, "notes_on_the_results": {"warnings": ["The slab of GeO₂ carries a field, by which its levels are put 0.19 eV lower at the interface than in its middle. The values are less sure for that.", "The joined cell has next to no gap in r²SCAN, so the offsets depend on how the states there are filled."]}, "run_times": ["structure search with the learned potential PET-MAD and D3 (256 atoms): 1,098 s on 16 vCPUs (AMD EPYC).", "r²SCAN+rVV10 potentials and edges of a bulk crystal in our DFT code, 2 runs (6 to 28 atoms): 4 to 11 s each on 16 vCPUs (AMD EPYC, Intel Xeon).", "HSE06 band edges of a bulk crystal in our DFT code (28 atoms): 9 s on 60 vCPUs (AMD EPYC).", "HSE06 band edges of a bulk crystal in our DFT code (6 atoms): 5 s on 16 vCPUs (AMD EPYC).", "r²SCAN+rVV10 relaxation of a slab in our DFT code, 3 runs (112 to 256 atoms): 71 to 1,014 s each on 16 vCPUs (AMD EPYC, Intel Xeon).", "r²SCAN+rVV10 single point of a slab in our DFT code, 3 runs (112 to 256 atoms): 75 to 441 s each on 16 vCPUs (Intel Xeon)."]}